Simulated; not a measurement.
{"material": "P-31c Ti₃O(10-10) on P2₁/c La₂Si₂O₇(001)", "family": "metals on semiconductors and insulators", "design": {"substrate": "La2Si2O7", "film": "Ti3O", "fit": 1}, "method": "One abrupt interface between two stoichiometric slabs in vacuum, at 0 K, with the film strained to the substrate. Indices are on the axes of each space group's standard setting. Each crystal was relaxed beforehand in r²SCAN+rVV10 in VASP. The learned potential PET-MAD ranked its faces and endings, and with D3 chose the arrangement, and but for magnetic metals and some other magnets set the film's thinning and inner displacements and each slab's far face, which DFT holds as they are. r²SCAN+rVV10 in our DFT code (PAW, 480 eV, dipole correction) relaxed up to 6 Å on each side of the interface, and the same atoms of each slab alone, for up to three pairs of endings. The values are those of the pair with the highest work of separation less the cost of its two cuts, which is the potential's less what the bare slabs gain in DFT. Band edges are those of the unstrained bulk crystals in HSE06, plus any spin–orbit shift from r²SCAN in VASP, lined up by the atoms' potentials in each slab's middle, and followed to the interface along any field there.", "check_against_measurements": {"summary": "The barriers were compared with published measurements on 249 pairs, whatever face was measured and with a pair's two barriers related by its measured gap, and were 0.45 eV off for electrons and 0.53 for holes (root mean square), with the largest misses on wide gaps. Their differences between two substrates under one metal beat predicting none, though for electrons only narrowly without the gaps of over 5 eV, but those between two metals on one substrate didn't: they were 0.44 eV off against 0.38, though 70% of those measured at 0.2 eV or more had the right sign. The works were compared with those of 62 pairs, mostly from liquid drops on ceramics or glass and then raised by 28% (the median by which the solid metals' calculated surface energies exceed their liquids' measured surface tensions), and were 0.76 J/m² too high on average, most of all on nitrides, SiC and diamond, and their differences were worse than predicting none (1.04 against 0.54 J/m²). The dipole is unchecked. Where two metals' barriers were calculated to differ by 0.65 eV or more, the measured difference was typically a third of that, so a ranking of metals is the calculation's, and may not hold in real contacts. The 25 electron barriers that were calculated at 0.6 eV or less, with 1.5 eV or more for holes, were 0.5 eV too low on average. About a fifth of the library was added after this comparison: most of its magnets, ordered alloys and semimetals, every crystal of over 24 atoms, and those with Pr, Nd or a noble gas. Eleven electron barriers with those metals, seven of them Cr's, were then 0.77 eV off, or 0.43 without Cr on BN, which was 2.2 eV too low. Three more were stopped unfinished.", "properties": {"electron barrier": {"bar": "missed, with an error in a change of substrate of 0.63 eV, against a bar of 0.40 and 1.31 for predicting no change", "least_change_taken_as_resolved": "0.65 eV"}, "hole barrier": {"bar": "missed, with an error in a change of substrate of 0.80 eV, against a bar of 0.40 and 1.71 for predicting no change", "least_change_taken_as_resolved": "0.8 eV"}}, "failed": {"a barrier's change between two metals on one substrate": "an error of 0.44 eV, against a bar of 0.40 and 0.38 for predicting no change", "work of separation": "an error in a change of 1.04 J/m², against a bar of 0.45 and 0.54 for predicting no change"}}, "known_limit": "Against measurements of liquid metals on crystals with a gap, this method's works of separation did worse than predicting no change. They are those of ideal, clean faces, and can be many times the measured ones, above all on diamond, SiC and nitrides.", "warnings": ["Only those faces of La₂Si₂O₇ that have small cells were tried, so it may have one of lower energy.", "Nothing tests whether the two crystals would react, or whether this interface could be grown. Other faces, endings or oxygen contents can give very different values."], "caution": "Some of these results are doubtful; see the notes after them.", "substrate": {"formula": "La2Si2O7", "space_group": "P2_1/c", "lattice_lengths_A": [5.424, 8.746, 14.177], "face": "(001)", "cells_in_the_ending": 1, "outer_planes_before_relaxing": "LaO₂, SiO at 0.9 Å, LaO₂ at 2.1 Å, O₂ at 2.4 Å", "hse06_gap_eV": 6.95, "r2scan_rvv10_gap_without_spin_orbit_coupling_eV": 5.57, "spin_orbit_coupling_included": true, "bare_ionisation_energy_eV": 8.13, "bare_electron_affinity_eV": 1.18}, "film": {"formula": "Ti3O", "space_group": "P-31c", "lattice_lengths_A": [5.127, 5.127, 9.462], "face": "(10-10)", "cells_in_the_ending": 1, "outer_planes_before_relaxing": "Ti₄O, Ti₄O₂ at 1.5 Å, Ti₄O at 3.0 Å", "note": "The lattice lengths are the unstrained crystal's, and the bare levels the strained film's.", "bare_work_function_eV": 3.18}, "fit": "2 cells of Ti₃O(10-10) on 2 of La₂Si₂O₇(001), with [1-210] along [110], in 94.9 Å² and 228 atoms; the film is strained by +2.3% and −4.4% in the plane and +1.6% along its normal", "values": {"electron_barrier_eV": 2.37, "hole_barrier_eV": 4.58, "work_of_separation_J_per_m2": 1.55, "shortest_distance_across_A": 1.96, "interface_dipole_eV": -0.36}, "standard_errors": {}, "definitions": {"electron_barrier_eV": "The substrate's conduction edge less the Fermi level.", "hole_barrier_eV": "The Fermi level less the substrate's valence edge.", "work_of_separation_J_per_m2": "The energy to part the interface into two relaxed slabs, with the film still strained.", "shortest_distance_across_A": "The shortest distance between an atom of the substrate and one of the film.", "interface_dipole_eV": "How far joining raises the film's levels against the substrate's, from where a common vacuum level puts them."}, "search": ["the learned potential PET-MAD, with D3's dispersion, relaxed 32 placings of 2 pairs of endings, and has a work of separation of 1.63 J/m² for this one", "La₂Si₂O₇ ends, before relaxing and in one cell of its face, in LaO₂, SiO at 0.9 Å, LaO₂ at 2.1 Å, O₂ at 2.4 Å", "Ti₃O ends, before relaxing and in one cell of its face, in Ti₄O, Ti₄O₂ at 1.5 Å, Ti₄O at 3.0 Å"], "other_endings": ["in the same DFT with La₂Si₂O₇ ending in LaO, O at 0.4 Å, SiO at 1.2 Å, LaO₂ at 2.4 Å, which ranks 0.31 J/m² behind: electron barrier 2.12 eV, hole barrier 4.83 eV, dipole +0.71 eV and work of separation 1.34 J/m² (its joined cell's furthest atom, of La, moved 2.10 Å; less sure, for a field in a slab, a rearranged joined cell and a rearranged bare slab)"], "bonding": "shortest distance across 1.96 Å (Ti–O, the film's atom first); contacts within 1.17 times their covalent radii and 0.7 Å of both atoms' shortest: Ti–O 7.4 per nm² at 1.96–2.26 Å, O–La 1.1 per nm² at 2.49 Å, Ti–La 3.2 per nm² at 3.61–3.81 Å", "structure": {"cell_A": [[5.424, 8.746, 0.0], [-5.424, 8.746, 0.0], [0.0, 0.0, 48.0]], "symbols": "O O La Si O O La O O O Si Si O O O La O O Si La O O O O La Si O O La O O O Si Si O O O La O O Si La O O O O La Si O O La O O O Si Si O O O La O O Si La O O O O La Si O O La O O O Si Si O O O La O O Si La O O O O La Si O O La O O O Si Si O O O La O O Si La O O O O La Si O O La O O O Si Si O O O La O O Si La O O Ti Ti O Ti Ti Ti Ti O O Ti Ti Ti Ti O Ti Ti Ti Ti O Ti Ti Ti Ti O O Ti Ti Ti Ti O Ti Ti Ti Ti O Ti Ti Ti Ti O O Ti Ti Ti Ti O Ti Ti Ti Ti O Ti Ti Ti Ti O O Ti Ti Ti Ti O Ti Ti Ti Ti O Ti Ti Ti Ti O O Ti Ti Ti Ti O Ti Ti Ti Ti O Ti Ti Ti Ti O O Ti Ti Ti Ti O Ti Ti", "substrate_atoms": 132, "positions_from_the_learned_potential_A": [[0.54, 3.92, 7.96], [-1.93, 12.0, 7.33], [-3.74, 10.9, 7.87], [-1.02, 12.96, 8.27], [-1.37, 14.52, 8.31], [1.25, 6.98, 9.48], [4.32, 7.54, 9.57], [0.1, 1.23, 9.54], [-1.27, 12.36, 9.82], [-2.48, 9.98, 9.78], [-1.14, 10.81, 10.24], [1.47, 6.64, 11.02], [2.85, 7.35, 11.53], [1.41, 5.08, 11.49], [0.22, 7.45, 11.75], [-3.96, 9.67, 11.79], [-0.9, 10.66, 11.83], [-3.46, 11.62, 12.92], [1.58, 4.43, 12.98], [4.2, 7.08, 13.67], [2.81, 5.11, 13.8], [0.22, 4.67, 13.86], [-2.7, 9.04, 13.96], [0.14, 0.74, 14.03], [-1.26, 11.45, 14.16], [-4.05, 8.81, 14.84], [0.98, 7.25, 14.91], [3.78, 6.43, 15.97], [1.49, 5.32, 16.03], [-2.65, 11.84, 16.16], [-3.88, 9.43, 16.34], [0.18, 3.02, 16.42], [-3.88, 10.97, 16.84], [-1.36, 15.27, 17.55], [0.01, 5.73, 17.98], [4.07, 8.06, 18.06], [2.84, 5.65, 18.23], [-1.31, 12.17, 18.37], [-3.59, 11.06, 18.42], [-0.79, 10.25, 19.49], [4.24, 8.68, 19.55], [1.44, 6.04, 20.24], [0.05, 8.01, 20.37], [2.88, 8.45, 20.43], [-0.03, 12.82, 20.53], [-2.62, 12.38, 20.6], [-4.01, 10.42, 20.72], [-1.39, 13.08, 21.39], [-1.72, 14.64, 21.43], [0.84, 6.4, 22.51], [4.28, 7.84, 22.58], [0.01, 1.33, 22.76], [-1.24, 12.44, 22.9], [-2.61, 10.12, 22.84], [-1.26, 10.88, 23.33], [1.39, 6.34, 24.01], [2.97, 6.59, 24.2], [0.94, 4.89, 24.69], [0.65, 7.64, 24.76], [-3.89, 10.02, 24.94], [-1.18, 10.67, 24.94], [1.71, 3.02, 26.65], [0.93, 4.4, 26.27], [3.42, 7.33, 26.38], [1.71, 5.71, 26.95], [-0.58, 4.61, 26.86], [0.54, 12.67, 7.96], [-1.93, 3.25, 7.33], [1.68, 10.9, 7.87], [-1.02, 4.22, 8.27], [-1.37, 5.78, 8.31], [-4.18, 6.98, 9.48], [-1.11, 7.54, 9.57], [0.1, 9.98, 9.54], [-1.27, 3.62, 9.82], [2.94, 9.98, 9.78], [-1.14, 2.06, 10.24], [-3.95, 6.64, 11.02], [-2.57, 7.35, 11.53], [1.41, 13.82, 11.49], [0.22, 16.19, 11.75], [1.46, 9.67, 11.79], [-0.9, 1.91, 11.83], [1.96, 11.62, 12.92], [1.58, 13.18, 12.98], [-1.22, 7.08, 13.67], [-2.62, 5.11, 13.8], [0.22, 13.41, 13.86], [2.73, 9.04, 13.96], [0.14, 9.48, 14.03], [-1.26, 2.7, 14.16], [1.37, 8.81, 14.84], [-4.44, 7.25, 14.91], [-1.64, 6.43, 15.97], [1.49, 14.06, 16.03], [2.77, 11.84, 16.16], [1.54, 9.43, 16.34], [0.18, 11.76, 16.42], [1.55, 10.97, 16.84], [-1.36, 6.52, 17.55], [0.01, 14.47, 17.98], [-1.35, 8.06, 18.06], [-2.58, 5.65, 18.23], [-1.31, 3.43, 18.37], [1.83, 11.06, 18.42], [-0.79, 1.5, 19.49], [-1.18, 8.68, 19.55], [1.44, 14.79, 20.24], [0.05, 16.76, 20.37], [-2.54, 8.45, 20.43], [-0.03, 4.08, 20.53], [2.8, 12.38, 20.6], [1.41, 10.42, 20.72], [-1.39, 4.29, 21.42], [-1.8, 5.86, 21.48], [-4.23, 6.84, 22.69], [-1.25, 7.8, 22.54], [0.05, 10.09, 22.76], [-1.31, 3.64, 22.91], [2.9, 10.06, 23.53], [-1.13, 2.18, 23.6], [-4.03, 6.93, 24.29], [-2.61, 7.68, 24.68], [1.35, 14.22, 24.99], [0.19, 16.67, 24.84], [1.12, 10.45, 25.23], [-0.55, 2.25, 25.09], [0.87, 12.41, 26.75], [1.18, 14.01, 26.61], [-0.78, 7.03, 26.53], [-2.92, 5.94, 27.34], [-0.12, 14.88, 27.11], [0.16, 11.83, 40.64], [-1.59, 4.71, 40.64], [3.36, 6.09, 40.67], [-0.26, 15.59, 40.64], [1.55, 5.34, 40.65], [-1.47, 13.43, 39.3], [2.76, 7.5, 39.31], [0.64, 10.46, 39.25], [2.0, 3.9, 39.28], [1.41, 14.0, 39.19], [2.59, 11.29, 39.18], [0.07, 11.79, 37.74], [-1.49, 4.76, 37.73], [2.0, 12.64, 37.72], [-0.12, 15.71, 37.73], [1.41, 5.2, 37.74], [1.36, 13.94, 36.23], [2.63, 11.35, 36.23], [4.71, 8.27, 36.24], [-1.48, 13.48, 36.21], [2.76, 7.43, 36.22], [-0.12, 15.68, 34.77], [1.39, 5.24, 34.78], [1.99, 12.64, 34.74], [3.35, 6.09, 34.75], [0.04, 11.79, 34.73], [-1.48, 4.75, 34.72], [1.41, 14.01, 33.3], [2.57, 11.3, 33.25], [0.63, 10.45, 33.24], [-1.44, 13.52, 33.26], [2.71, 7.38, 33.27], [-0.0, 11.7, 31.72], [-1.44, 4.8, 31.75], [3.35, 6.08, 31.77], [-0.15, 15.69, 31.8], [1.41, 5.26, 31.77], [-1.51, 13.42, 30.32], [2.76, 7.44, 30.28], [-2.13, 6.0, 30.24], [4.71, 8.28, 30.26], [1.33, 13.96, 30.41], [2.63, 11.21, 30.24], [0.32, 11.85, 28.64], [-1.55, 4.62, 28.64], [2.06, 12.68, 29.08], [-0.15, 15.59, 28.93], [1.49, 5.36, 28.9], [-2.55, 7.46, 40.64], [1.12, 9.08, 40.64], [0.65, 1.71, 40.67], [-2.97, 11.22, 40.64], [4.27, 9.71, 40.65], [-4.18, 9.06, 39.3], [0.05, 3.13, 39.31], [-2.07, 6.09, 39.25], [4.71, 8.28, 39.28], [-1.3, 9.63, 39.19], [-0.12, 6.91, 39.18], [-2.64, 7.42, 37.74], [1.22, 9.13, 37.73], [-0.72, 8.27, 37.72], [-2.83, 11.34, 37.73], [4.12, 9.58, 37.74], [-1.35, 9.57, 36.23], [-0.08, 6.97, 36.23], [1.99, 3.9, 36.24], [-4.19, 9.11, 36.21], [0.04, 3.06, 36.22], [-2.83, 11.31, 34.77], [4.11, 9.61, 34.78], [-0.72, 8.27, 34.74], [0.64, 1.71, 34.75], [-2.67, 7.42, 34.73], [1.24, 9.12, 34.72], [-1.32, 9.61, 33.27], [-0.13, 6.92, 33.29], [-2.07, 6.09, 33.25], [-4.15, 9.16, 33.26], [0.0, 3.01, 33.27], [-2.65, 7.43, 31.76], [1.18, 9.11, 31.73], [0.62, 1.7, 31.78], [-2.86, 11.29, 31.71], [4.12, 9.57, 31.79], [-4.2, 9.11, 30.28], [0.06, 3.07, 30.36], [0.63, 10.47, 30.18], [1.97, 3.9, 30.24], [-1.35, 9.69, 30.03], [-0.19, 6.89, 30.14], [-2.65, 7.41, 28.9], [1.08, 9.07, 28.77], [-0.81, 8.25, 28.68], [-3.18, 11.37, 28.65], [4.17, 9.64, 28.86]], "relaxed_positions_A": [[0.54, 3.92, 7.96], [-1.93, 12.0, 7.33], [-3.74, 10.9, 7.87], [-1.02, 12.96, 8.27], [-1.37, 14.52, 8.31], [1.25, 6.98, 9.48], [4.32, 7.54, 9.57], [0.1, 1.23, 9.54], [-1.27, 12.36, 9.82], [-2.48, 9.98, 9.78], [-1.14, 10.81, 10.24], [1.47, 6.64, 11.02], [2.85, 7.35, 11.53], [1.41, 5.08, 11.49], [0.22, 7.45, 11.75], [-3.96, 9.67, 11.79], [-0.9, 10.66, 11.83], [-3.46, 11.62, 12.92], [1.58, 4.43, 12.98], [4.2, 7.08, 13.67], [2.81, 5.11, 13.8], [0.22, 4.67, 13.86], [-2.7, 9.04, 13.96], [0.14, 0.74, 14.03], [-1.26, 11.45, 14.16], [-4.05, 8.81, 14.84], [0.98, 7.25, 14.91], [3.78, 6.43, 15.97], [1.49, 5.32, 16.03], [-2.65, 11.84, 16.16], [-3.88, 9.43, 16.34], [0.18, 3.02, 16.42], [-3.88, 10.97, 16.84], [-1.36, 15.27, 17.55], [0.01, 5.73, 17.98], [4.07, 8.06, 18.06], [2.84, 5.65, 18.23], [-1.31, 12.17, 18.37], [-3.59, 11.06, 18.42], [-0.79, 10.25, 19.49], [4.24, 8.68, 19.55], [1.44, 6.04, 20.24], [0.05, 8.01, 20.37], [2.88, 8.45, 20.43], [-0.03, 12.82, 20.53], [-2.62, 12.38, 20.6], [-4.01, 10.42, 20.72], [-1.39, 13.08, 21.4], [-1.73, 14.65, 21.43], [0.83, 6.25, 22.45], [4.25, 7.85, 22.59], [-0.06, 1.32, 22.67], [-1.23, 12.45, 22.91], [-2.65, 10.15, 22.89], [-1.27, 10.88, 23.34], [1.29, 6.26, 23.98], [2.82, 6.73, 24.22], [1.03, 4.79, 24.69], [0.33, 7.45, 24.59], [-3.88, 9.99, 25.04], [-1.13, 10.68, 24.95], [1.71, 3.04, 26.7], [0.9, 4.4, 26.29], [3.49, 7.26, 26.38], [1.64, 5.75, 26.96], [-0.63, 4.59, 26.8], [0.54, 12.67, 7.96], [-1.93, 3.25, 7.33], [1.68, 10.9, 7.87], [-1.02, 4.22, 8.27], [-1.37, 5.78, 8.31], [-4.18, 6.98, 9.48], [-1.11, 7.54, 9.57], [0.1, 9.98, 9.54], [-1.27, 3.62, 9.82], [2.94, 9.98, 9.78], [-1.14, 2.06, 10.24], [-3.95, 6.64, 11.02], [-2.57, 7.35, 11.53], [1.41, 13.82, 11.49], [0.22, 16.19, 11.75], [1.46, 9.67, 11.79], [-0.9, 1.91, 11.83], [1.96, 11.62, 12.92], [1.58, 13.18, 12.98], [-1.22, 7.08, 13.67], [-2.62, 5.11, 13.8], [0.22, 13.41, 13.86], [2.73, 9.04, 13.96], [0.14, 9.48, 14.03], [-1.26, 2.7, 14.16], [1.37, 8.81, 14.84], [-4.44, 7.25, 14.91], [-1.64, 6.43, 15.97], [1.49, 14.06, 16.03], [2.77, 11.84, 16.16], [1.54, 9.43, 16.34], [0.18, 11.76, 16.42], [1.55, 10.97, 16.84], [-1.36, 6.52, 17.55], [0.01, 14.47, 17.98], [-1.35, 8.06, 18.06], [-2.58, 5.65, 18.23], [-1.31, 3.43, 18.37], [1.83, 11.06, 18.42], [-0.79, 1.5, 19.49], [-1.18, 8.68, 19.55], [1.44, 14.79, 20.24], [0.05, 16.76, 20.37], [-2.54, 8.45, 20.43], [-0.03, 4.08, 20.53], [2.8, 12.38, 20.6], [1.41, 10.42, 20.72], [-1.39, 4.3, 21.43], [-1.82, 5.87, 21.47], [-4.3, 6.79, 22.67], [-1.22, 7.79, 22.58], [0.0, 10.08, 22.69], [-1.3, 3.68, 22.93], [2.86, 10.12, 23.52], [-1.13, 2.19, 23.57], [-4.07, 6.91, 24.26], [-2.67, 7.69, 24.65], [1.36, 14.21, 25.02], [0.12, 16.61, 24.82], [1.17, 10.55, 25.27], [-0.52, 2.22, 25.06], [0.93, 12.44, 26.8], [1.24, 14.03, 26.64], [-0.83, 7.09, 26.54], [-2.86, 5.94, 27.36], [-0.04, 14.89, 27.18], [0.23, 11.9, 40.67], [-1.52, 4.78, 40.67], [3.42, 6.16, 40.7], [-0.19, 15.66, 40.67], [1.62, 5.41, 40.68], [-1.4, 13.5, 39.34], [2.83, 7.57, 39.34], [0.71, 10.53, 39.28], [2.07, 3.97, 39.31], [1.48, 14.07, 39.22], [2.66, 11.36, 39.22], [0.13, 11.86, 37.77], [-1.43, 4.83, 37.77], [2.06, 12.71, 37.75], [-0.06, 15.78, 37.77], [1.48, 5.28, 37.77], [1.43, 14.02, 36.26], [2.7, 11.42, 36.26], [4.77, 8.34, 36.27], [-1.41, 13.55, 36.24], [2.82, 7.5, 36.25], [-0.05, 15.75, 34.8], [1.46, 5.31, 34.81], [2.06, 12.71, 34.78], [3.42, 6.16, 34.79], [0.11, 11.86, 34.76], [-1.41, 4.82, 34.75], [1.48, 14.08, 33.33], [2.63, 11.37, 33.27], [0.7, 10.51, 33.27], [-1.37, 13.58, 33.28], [2.78, 7.46, 33.29], [0.07, 11.77, 31.75], [-1.38, 4.86, 31.79], [3.42, 6.15, 31.81], [-0.1, 15.77, 31.82], [1.49, 5.32, 31.8], [-1.45, 13.5, 30.33], [2.83, 7.49, 30.32], [-2.06, 6.07, 30.27], [4.79, 8.36, 30.27], [1.4, 14.01, 30.44], [2.69, 11.26, 30.26], [0.38, 11.88, 28.67], [-1.5, 4.63, 28.61], [2.1, 12.74, 29.11], [-0.05, 15.66, 28.97], [1.6, 5.42, 28.92], [-2.48, 7.53, 40.67], [1.19, 9.15, 40.67], [0.71, 1.79, 40.7], [-2.9, 11.29, 40.67], [4.33, 9.78, 40.68], [-4.12, 9.13, 39.34], [0.11, 3.2, 39.34], [-2.0, 6.16, 39.28], [4.78, 8.35, 39.31], [-1.23, 9.7, 39.22], [-0.05, 6.98, 39.22], [-2.58, 7.49, 37.77], [1.29, 9.2, 37.77], [-0.65, 8.34, 37.75], [-2.77, 11.41, 37.77], [4.19, 9.65, 37.77], [-1.28, 9.64, 36.26], [-0.01, 7.04, 36.26], [2.06, 3.97, 36.27], [-4.12, 9.18, 36.24], [0.11, 3.13, 36.25], [-2.76, 11.38, 34.8], [4.17, 9.68, 34.81], [-0.65, 8.34, 34.78], [0.7, 1.78, 34.79], [-2.61, 7.49, 34.76], [1.3, 9.19, 34.75], [-1.25, 9.68, 33.3], [-0.06, 7.0, 33.31], [-2.0, 6.16, 33.28], [-4.1, 9.23, 33.29], [0.07, 3.09, 33.3], [-2.59, 7.51, 31.8], [1.24, 9.18, 31.75], [0.69, 1.79, 31.81], [-2.8, 11.36, 31.73], [4.21, 9.65, 31.8], [-4.13, 9.22, 30.32], [0.1, 3.15, 30.37], [0.69, 10.53, 30.2], [2.03, 3.96, 30.28], [-1.27, 9.77, 30.03], [-0.12, 6.92, 30.16], [-2.61, 7.45, 28.96], [1.16, 9.11, 28.76], [-0.72, 8.27, 28.73], [-3.15, 11.43, 28.67], [4.24, 9.75, 28.88]], "largest_force_eV_per_A": 0.068}, "notes_on_the_results": {"warnings": ["The joined cell has rearranged, moving an atom of O in La₂Si₂O₇ by 1.5 Å, and another search could end elsewhere.", "Alone, the slab of La₂Si₂O₇ has rearranged, moving an atom of La by 2.4 Å. Its bare levels are that slab's, and the work is measured against it."]}, "run_times": ["structure search with the learned potential PET-MAD and D3 (228 atoms): 721 s on 16 vCPUs (AMD EPYC).", "r²SCAN+rVV10 potentials and edges of a bulk crystal in our DFT code (44 atoms): 11 s on 16 vCPUs (AMD EPYC).", "HSE06 band edges of a bulk crystal in our DFT code (44 atoms): 19 s on 60 vCPUs (AMD EPYC).", "r²SCAN+rVV10 relaxation of a slab in our DFT code, 5 runs (96 to 228 atoms): 85 to 1,278 s each on 16 vCPUs (AMD EPYC).", "r²SCAN+rVV10 single point of a slab in our DFT code, 2 runs (228 atoms): 322 to 373 s each on 60 vCPUs (AMD EPYC).", "r²SCAN+rVV10 single point of a slab in our DFT code, 3 runs (96 to 132 atoms): 137 to 156 s each on 16 vCPUs (AMD EPYC, Intel Xeon)."]}